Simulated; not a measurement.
{"property": "segregation of a dopant, solute or vacancy to a planar fault", "host": "AlN", "host_structure": "wurtzite", "fault": "inversion domain boundary of the type IDB* on (1 0 -1 0)", "guest": "Se on a site of N, at a charge of +1", "series": ["Guests on sites of N at the inversion domain boundary of the type IDB* on (1 0 -1 0) in wurtzite AlN"], "definition": "A segregation energy is that of the cell with the guest at a site, less that with it at the reference, 9.0 Å from the fault's middle. A negative one means that the fault binds the guest. The two elements change places across the boundary, and one side is shifted by c/2, so that as built no like atoms bond. The cell has a uniform background of opposite charge, and no free carriers. The record is for this charge alone, which needn't be the stable one.", "method": "r²SCAN, with plane waves and PAW, in a fixed periodic cell of 336 sites, in which the faults lie 19 Å apart and the guest 9.3 Å from its images. The learned potential PET-MAD, which knows no charge, relaxed 24 starts, with the guest or its neighbours pushed off each site. r²SCAN relaxed every atom, from each ideal site, shaken and without symmetry. The plane waves faded out smoothly about a cutoff of 510 eV, with Gaussian smearing of 0.01 eV, and energies are taken to zero width. The k-mesh was 2×2×1, shifted off Γ. The DFT code's search for lower electronic states ran on each final structure, and included magnetic ones. HSE06 and PBEsol repeated the main sites as single points on r²SCAN's structures, at 480 and 480 eV. The structures were scaled by 1.002 for PBEsol, which brings the pure host to that functional's own volume. There is no spin–orbit coupling, and no vibration or temperature. Neighbours are listed out to 2.30 Å, or to 1.22 times the nearest one's distance if that is more.", "known_errors": "No segregation energy has been checked against a measurement. Wider or longer cells moved ten guests' energies by 0.003 eV (3%) on average, and at most by 0.019. A search with about three times the starts, and harder shakes, changed one of 32 cases drawn at random by over 0.01 eV: an interstitial H, by 0.08. None of those guests had a lone pair.", "segregation_energy_on_the_site_nearest_the_fault's_middle_eV": {"r2SCAN": 0.109, "HSE06": 0.117, "PBEsol": 0.075}, "agreement": "The methods agree on the sign. They span 0.042, or 42% of their mean size.", "lowest_site_near_the_fault": {"height_ang": -3.6, "segregation_energy_eV": {"r2SCAN": -0.089, "HSE06": -0.086, "PBEsol": -0.081}}, "sites": [{"height_ang": -0.94, "segregation_energy_eV": {"r2SCAN": 0.109, "HSE06": 0.117, "PBEsol": 0.075}, "r2SCAN": {"without_the_guest": {"neighbours_ang": "2 Al at 1.871, 1 Al at 1.883, 1 Al at 1.921", "bader_charge_e": -2.5}, "neighbours_ang": "2 Al at 2.247, 1 Al at 2.266, 1 Al at 2.418", "move_off_the_site_ang": 0.09, "bader_charge_e": -1.69, "gap_on_a_mesh_that_misses_the_band_edges_eV": 4.73}}, {"height_ang": -1.81, "segregation_energy_eV": {"r2SCAN": 0.255, "HSE06": 0.254, "PBEsol": 0.25}, "r2SCAN": {"without_the_guest": {"neighbours_ang": "2 Al at 1.874, 2 Al at 1.892", "bader_charge_e": -2.51}, "neighbours_ang": "2 Al at 2.254, 1 Al at 2.297, 1 Al at 2.326", "move_off_the_site_ang": 0.1, "bader_charge_e": -1.69, "gap_on_a_mesh_that_misses_the_band_edges_eV": 4.81}}, {"height_ang": -3.6, "segregation_energy_eV": {"r2SCAN": -0.089, "HSE06": -0.086, "PBEsol": -0.081}, "r2SCAN": {"without_the_guest": {"neighbours_ang": "2 Al at 1.887, 2 Al at 1.897", "bader_charge_e": -2.5}, "neighbours_ang": "2 Al at 2.270, 1 Al at 2.299, 1 Al at 2.336", "move_off_the_site_ang": 0.07, "bader_charge_e": -1.68, "gap_on_a_mesh_that_misses_the_band_edges_eV": 4.78}}, {"height_ang": -4.5, "segregation_energy_eV": {"r2SCAN": 0.023}, "r2SCAN": {"without_the_guest": {"neighbours_ang": "3 Al at 1.888, 1 Al at 1.901", "bader_charge_e": -2.5}, "neighbours_ang": "2 Al at 2.269, 1 Al at 2.283, 1 Al at 2.336", "move_off_the_site_ang": 0.08, "bader_charge_e": -1.69, "gap_on_a_mesh_that_misses_the_band_edges_eV": 4.77}}, {"height_ang": -7.19, "segregation_energy_eV": {"r2SCAN": 0.005}, "r2SCAN": {"without_the_guest": {"neighbours_ang": "3 Al at 1.888, 1 Al at 1.900", "bader_charge_e": -2.5}, "neighbours_ang": "2 Al at 2.270, 1 Al at 2.282, 1 Al at 2.336", "move_off_the_site_ang": 0.08, "bader_charge_e": -1.69, "gap_on_a_mesh_that_misses_the_band_edges_eV": 4.88}}, {"height_ang": 8.98, "role": "the reference", "stands_at_eV": 0.0, "r2SCAN": {"without_the_guest": {"neighbours_ang": "3 Al at 1.888, 1 Al at 1.900", "bader_charge_e": -2.5}, "neighbours_ang": "2 Al at 2.270, 1 Al at 2.282, 1 Al at 2.336", "move_off_the_site_ang": 0.07, "bader_charge_e": -1.69, "gap_on_a_mesh_that_misses_the_band_edges_eV": 4.88}}], "clean_fault_r2SCAN": {"energy_mJ_per_m2": 245, "expansion_along_the_normal_ang": 0.029, "volume_for_each_site_ang3": 10.42}, "perfect_crystal_r2SCAN": {"space_group": "P6_3mc (186)", "unstrained_cell_to_which_the_indices_refer": {"a_ang": 3.107, "b_ang": 3.107, "c_ang": 4.979, "alpha": 90.0, "beta": 90.0, "gamma": 120.0}, "bulk_modulus_at_fixed_shape_and_sites_GPa": 211, "unstrained_gap_eV": 4.91}, "structures_r2SCAN": {"about": "The atoms are those nearest the guest, in Å from it, with z along the fault's normal.", "cell_ang": [[9.321, 0.0, 0.0], [0.0, 9.958, 0.0], [0.0, 0.0, 37.73]], "at_a_height_of_-0.94_ang": ["Se 0.000 0.000 0.000", "Al -1.851 -0.654 -1.092", "Al 1.851 -0.654 -1.092", "Al 0.000 0.352 2.238", "Al 0.000 2.417 0.053", "N 0.000 2.221 1.935", "Al 0.000 -2.986 -0.050", "N -1.596 -2.494 -0.959", "N 1.597 -2.494 -0.959", "N 3.147 0.080 -0.024", "N -3.147 0.080 -0.024", "N -1.593 0.067 -2.767", "N 1.593 0.067 -2.767", "N -1.577 2.632 -0.909", "N 1.577 2.632 -0.909", "N -1.582 -0.371 2.819", "N 1.582 -0.371 2.819", "N 0.000 -2.871 1.833"], "at_the_reference": ["Se 0.000 0.000 0.000", "Al 1.820 0.798 1.097", "Al -1.820 0.798 1.097", "Al 0.000 0.800 -2.137", "Al 0.000 -2.336 0.018", "N 0.000 -2.501 -1.834", "N 1.596 -2.502 0.953", "N -1.597 -2.502 0.953", "N 3.143 0.077 0.025", "N -3.143 0.077 0.025", "Al 0.000 3.160 0.017", "N 1.581 0.078 -2.756", "N -1.581 0.078 -2.756", "N 1.592 0.077 2.780", "N -1.592 0.077 2.780", "N 0.000 2.641 -1.823", "N 1.584 2.641 0.947", "N -1.584 2.641 0.947"]}, "run_times": ["r²SCAN relaxation of the perfect crystal, in the DFT code (4 atoms): 10 s on 8 vCPUs (AMD EPYC).", "a search of a boundary's structures on the learned potential PET-MAD (56 atoms): 50 s on 16 vCPUs (AMD EPYC).", "r²SCAN relaxation of a fault, with single points of it and of the perfect crystal, in the DFT code (56 atoms): 285 s on 16 vCPUs (AMD EPYC).", "a search of a guest's sites and forms on the learned potential PET-MAD (336 atoms): 182 s on 16 vCPUs (Intel Xeon).", "r²SCAN runs of the wide cell without a guest, in the DFT code, 2 runs (336 atoms): 43 to 100 s each on 16 vCPUs (AMD EPYC, Intel Xeon).", "r²SCAN relaxation and single point of a guest at one site, in the DFT code, 6 runs (336 atoms): 309 to 1,147 s each on 16 vCPUs (AMD EPYC, Intel Xeon).", "HSE06 single points on r²SCAN's structures, in the DFT code (336 atoms): 101 s on one H100.", "PBEsol search for the perfect crystal's volume, in the DFT code (4 atoms): 4 s on 8 vCPUs (AMD EPYC).", "PBEsol single points on r²SCAN's structures, in the DFT code, 4 runs (336 atoms): 153 to 414 s each on 16 vCPUs (Intel Xeon, Intel Xeon 6975P-C)."]}